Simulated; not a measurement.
{"formula": "NaRh2(P2O7)2", "space_group": "P-1", "property": "orbital make-up of the electronic states", "method": {"name": "r²SCAN, with Löwdin's projections of the states", "program": "our DFT code", "known_error": "In our tests on 61 crystals, our DFT code and VASP agreed within 0.05 eV on a centre and 1 point on a share nine times in ten, but another choice of orbitals often changes a share by 10 to 60% of itself, and typically moves a centre by 0.1 eV, or by 0.3 for an early metal's d and 0.7 for a metal's p."}, "notes": ["Our DFT code projects the states on free atoms' orbitals, made orthogonal by Löwdin's method, and our own script averages over energy, so counts and shares are approximate.", "A shell's centre is the mean energy of the middle 80% of its filled states, over all its element's atoms, and its marks are the means around their 10% and 90% points. Its count includes its share of the bonds, so a formally empty shell has one too.", "Energies are from the Fermi level, and states are counted down to −12 eV. A shell may have gaps between its marks, so its centre is a mean and needn't be a level. Weight in a distant band can pull a mark far out, and the centre too.", "Densities of states are of both spins, and are converged to about 5%, except beside narrow peaks and in dips. Those at the Fermi level are averaged over about 0.1 eV, so beside a steep edge they take in its tail.", "The rest of the states lies in shells that aren't named, such as most elements' outer s, or in no orbital, as between the atoms. Most metals' empty p shells aren't projected on, so their neighbours' counts and shares take in part of that weight.", "The remaining notes are on the crystal's structure and ground state.", "Without a U, r²SCAN can turn an insulating oxide or halide with moments into a metal.", "r²SCAN can give a metal moments that are too large, or that the real one lacks, and can choose the wrong order."], "caution": "Some of these results are doubtful; see the notes after them.", "structure": {"cell": {"a": 4.752, "b": 6.963, "c": 7.859, "alpha": 91, "beta": 91.58, "gamma": 107.01}, "sites": [["Na", "1a", 0, 0, 0], ["Rh", "1b", 0, 0, 0.5], ["Rh", "1e", 0.5, 0.5, 0], ["P", "2i", 0.0429, 0.6318, 0.7588], ["P", "2i", 0.384, 0.7611, 0.3052], ["O", "2i", 0.1059, 0.3358, 0.0767], ["O", "2i", 0.1312, 0.8216, 0.6593], ["O", "2i", 0.1851, 0.5408, 0.3514], ["O", "2i", 0.1905, 0.9029, 0.3036], ["O", "2i", 0.3174, 0.566, 0.7899], ["O", "2i", 0.3782, 0.2034, 0.5556], ["O", "2i", 0.4897, 0.7559, 0.1227]], "relaxed_in": "r²SCAN", "starting_structure": "a guess, made by putting other elements into another crystal's structure, and relaxing or resizing it with learned potentials"}, "values": {"filled_shells": {"Rh 4d": {"electrons_per_atom": 7.1, "centre_eV": -2.73, "lower_mark_eV": -7.3, "upper_mark_eV": -0.4}, "P 3p": {"electrons_per_atom": 1.1, "centre_eV": -6.69, "lower_mark_eV": -10.0, "upper_mark_eV": -3.1}, "O 2p": {"electrons_per_atom": 5.0, "centre_eV": -4.39, "lower_mark_eV": -8.2, "upper_mark_eV": -1.8}}, "states_at_the_fermi_level_per_eV_per_atom": 0.28, "mean_states_per_eV_per_atom_in_ranges_from_the_fermi_level": {"−1.5 to 0 eV": 0.35, "−0.3 to 0 eV": 0.24, "0 to 0.3 eV": 0.16, "0 to 1.5 eV": 0.032}, "shares_at_the_fermi_level_percent": {"Rh 4d": 58, "O 2p": 39, "P 3p": 1, "the rest": 2}, "states_at_the_fermi_level_per_eV_per_atom_of_its_element": {"Rh 4d": 1.7, "P 3p": 0.019, "O 2p": 0.16}}, "ground_state": {"method": "r²SCAN", "program": "our DFT code", "energy_above_hull_meV_per_atom": 0, "magnetic_order": "ferromagnetic", "kind_of_order_is_decided_in_this_method": false}, "notes_on_the_results": {"notes": ["What a shell has below the lowest energy that is counted, as in the 2s bands of N, O and F, is left out, so its count can be short. That limit may run through a band here, so the marks and centres of P 3p may depend on it.", "Within 1.5 eV of the Fermi level the density of states, per eV and atom and averaged over about 0.1 eV, is highest (0.73) at −0.60 eV. It stays above half of that from −1.03 to −0.33 eV. Within 1.5 eV of the Fermi level it is lowest (0.000) at +1.05 eV.", "The remaining notes are on the crystal's structure and ground state.", "The crystal's relaxation began in space group P1 with 21 atoms in the primitive cell, and ended within 0.03 Å of the higher symmetry of space group P-1.", "The magnetic order is undecided, since the lowest states are too close to rank with confidence.", "The ground state's Fermi level lies about 0.2 eV below a gap of about 1.6 eV, with 1 hole between them for every 21 atoms. A functional without exact exchange, or a high symmetry, can spread out a carrier that the real crystal traps."]}, "run_times": {"this_property": ["Our DFT code, r²SCAN single point with density of states (21 atoms, 240 k-points, 1,350-point k-mesh for the density of states, spin-polarised): 9.1 min on 16 vCPUs (Intel Xeon)."]}}